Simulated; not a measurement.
{"material": "Pnma TiSi(001) on P-31m Li₂ZrF₆(10-11)", "family": "metals on semiconductors and insulators", "design": {"substrate": "Li2ZrF6", "film": "TiSi", "fit": 1}, "method": "One abrupt interface between two stoichiometric slabs in vacuum, at 0 K, with the film strained to the substrate. Indices are on the axes of each space group's standard setting. Each crystal was relaxed beforehand in r²SCAN+rVV10 in VASP. The learned potential PET-MAD ranked its faces and endings, and with D3 chose the arrangement, and but for magnetic metals and some other magnets set the film's thinning and inner displacements and each slab's far face, which DFT holds as they are. r²SCAN+rVV10 in our DFT code (PAW, 480 eV, dipole correction) relaxed up to 6 Å on each side of the interface, and the same atoms of each slab alone, for up to three pairs of endings. The values are those of the pair with the highest work of separation less the cost of its two cuts, which is the potential's less what the bare slabs gain in DFT. Band edges are those of the unstrained bulk crystals in HSE06, plus any spin–orbit shift from r²SCAN in VASP, lined up by the atoms' potentials in each slab's middle, and followed to the interface along any field there.", "check_against_measurements": {"summary": "The barriers were compared with published measurements on 249 pairs, whatever face was measured and with a pair's two barriers related by its measured gap, and were 0.45 eV off for electrons and 0.53 for holes (root mean square), with the largest misses on wide gaps. Their differences between two substrates under one metal beat predicting none, though for electrons only narrowly without the gaps of over 5 eV, but those between two metals on one substrate didn't: they were 0.44 eV off against 0.38, though 70% of those measured at 0.2 eV or more had the right sign. The works were compared with those of 62 pairs, mostly from liquid drops on ceramics or glass and then raised by 28% (the median by which the solid metals' calculated surface energies exceed their liquids' measured surface tensions), and were 0.76 J/m² too high on average, most of all on nitrides, SiC and diamond, and their differences were worse than predicting none (1.04 against 0.54 J/m²). The dipole is unchecked. Where two metals' barriers were calculated to differ by 0.65 eV or more, the measured difference was typically a third of that, so a ranking of metals is the calculation's, and may not hold in real contacts. The 25 electron barriers that were calculated at 0.6 eV or less, with 1.5 eV or more for holes, were 0.5 eV too low on average. About a fifth of the library was added after this comparison: most of its magnets, ordered alloys and semimetals, every crystal of over 24 atoms, and those with Pr, Nd or a noble gas. Eleven electron barriers with those metals, seven of them Cr's, were then 0.77 eV off, or 0.43 without Cr on BN, which was 2.2 eV too low. Three more were stopped unfinished.", "properties": {"electron barrier": {"bar": "missed, with an error in a change of substrate of 0.63 eV, against a bar of 0.40 and 1.31 for predicting no change", "least_change_taken_as_resolved": "0.65 eV"}, "hole barrier": {"bar": "missed, with an error in a change of substrate of 0.80 eV, against a bar of 0.40 and 1.71 for predicting no change", "least_change_taken_as_resolved": "0.8 eV"}}, "failed": {"a barrier's change between two metals on one substrate": "an error of 0.44 eV, against a bar of 0.40 and 0.38 for predicting no change", "work of separation": "an error in a change of 1.04 J/m², against a bar of 0.45 and 0.54 for predicting no change"}}, "known_limit": "Against measurements of liquid metals on crystals with a gap, this method's works of separation did worse than predicting no change. They are those of ideal, clean faces, and can be many times the measured ones, above all on diamond, SiC and nitrides.", "warnings": ["Nothing tests how far the two crystals would react in time, or whether this interface could be grown. Other faces, endings or oxygen contents can give very different values."], "substrate": {"formula": "Li2ZrF6", "space_group": "P-31m", "lattice_lengths_A": [4.905, 4.905, 4.611], "face": "(10-11)", "cells_in_the_ending": 1, "outer_planes_before_relaxing": "F, LiF at 1.2 Å, ZrF at 1.7 Å, LiF at 2.2 Å", "on_the_relaxed_bare_face": "each element's outermost atom lies at a depth of 0.0 Å for F, 1.5 Å for Li and 1.7 Å for Zr", "hse06_gap_eV": 8.98, "r2scan_rvv10_gap_without_spin_orbit_coupling_eV": 7.45, "spin_orbit_coupling_included": true, "bare_ionisation_energy_eV": 11.69, "bare_electron_affinity_eV": 2.71}, "film": {"formula": "TiSi", "space_group": "Pnma", "lattice_lengths_A": [6.5, 3.627, 4.988], "face": "(001)", "cells_in_the_ending": 1, "outer_planes_before_relaxing": "TiSi, TiSi at 1.2 Å, TiSi at 2.5 Å", "on_the_relaxed_bare_face": "each element's outermost atom lies at a depth of 0.0 Å for Si and 0.1 Å for Ti", "note": "The lattice lengths are the unstrained crystal's, and the bare levels the strained film's.", "bare_work_function_eV": 3.93}, "fit": "4 cells of TiSi(001) on 3 of Li₂ZrF₆(10-11), with [120] along [1-10-1], in 92.3 Å² and 242 atoms; the film is strained by +1.4% and −3.5% in the plane and +0.5% along its normal", "values": {"electron_barrier_eV": 0.8, "hole_barrier_eV": 8.18, "work_of_separation_J_per_m2": 0.68, "shortest_distance_across_A": 2.04, "interface_dipole_eV": 0.42}, "standard_errors": {}, "definitions": {"electron_barrier_eV": "The substrate's conduction edge less the Fermi level.", "hole_barrier_eV": "The Fermi level less the substrate's valence edge.", "work_of_separation_J_per_m2": "The energy to part the interface into two relaxed slabs, with the film still strained.", "shortest_distance_across_A": "The shortest distance between an atom of the substrate and one of the film.", "interface_dipole_eV": "How far joining raises the film's levels against the substrate's, from where a common vacuum level puts them."}, "search": ["the learned potential PET-MAD, with D3's dispersion, relaxed 32 placings, and has a work of separation of 0.98 J/m² for this one", "Li₂ZrF₆ ends, before relaxing and in one cell of its face, in F, LiF at 1.2 Å, ZrF at 1.7 Å, LiF at 2.2 Å", "TiSi ends, before relaxing and in one cell of its face, in TiSi, TiSi at 1.2 Å, TiSi at 2.5 Å"], "other_endings": [], "bonding": "shortest distance across 2.04 Å (Ti–F, the film's atom first); contacts within 1.17 times their covalent radii and 0.7 Å of both atoms' shortest: Ti–F 4.3 per nm² at 2.04–2.22 Å, Si–Li 1.1 per nm² at 2.76 Å", "structure": {"cell_A": [[7.358, 6.269, 0.0], [-7.358, 6.269, 0.0], [0.0, 0.0, 46.08]], "symbols": "F F Li F Zr F Li F F F F Li F Zr F Li F F F F Li F Zr F Li F F F F Li F Zr F Li F F F F Li F Zr F Li F F F F Li F Zr F Li F F F F Li F Zr F Li F F F F Li F Zr F Li F F F F Li F Zr F Li F F F F Li F Zr F Li F F F F Li F Zr F Li F F F F Li F Zr F Li F F F F Li F Zr F Li F F F F Li F Zr F Li F F F F Li F Zr F Li F F F F Li F Zr F Li F F F F Li F Zr F Li F F F F Li F Zr F Li F F Ti Si Si Ti Ti Si Si Ti Ti Si Si Ti Ti Si Si Ti Ti Si Si Ti Ti Si Si Ti Ti Si Si Ti Ti Si Si Ti Ti Si Si Ti Ti Si Si Ti Ti Si Si Ti Ti Si Si Ti Ti Si Si Ti Ti Si Si Ti Ti Si Si Ti Ti Si Si Ti Ti Si Si Ti Ti Si Si Ti Ti Si Si Ti Ti Si Si Ti", "substrate_atoms": 162, "positions_from_the_learned_potential_A": [[-4.1, 5.82, 7.0], [-1.62, 7.13, 7.99], [2.32, 8.61, 8.5], [1.57, 10.46, 8.51], [-4.98, 6.07, 8.68], [0.69, 7.97, 8.98], [0.03, 9.75, 9.5], [-3.33, 5.22, 9.59], [3.25, 8.95, 10.12], [-5.73, 6.15, 10.62], [0.82, 9.87, 11.19], [-0.0, 11.7, 11.39], [1.64, 7.19, 11.71], [2.47, 9.01, 12.0], [-4.07, 4.57, 12.21], [-0.01, 6.34, 12.43], [-0.81, 8.11, 12.77], [0.82, 11.78, 13.26], [1.63, 9.07, 13.83], [0.82, 6.47, 14.3], [-0.0, 8.25, 14.58], [-0.82, 10.03, 14.87], [0.0, 11.87, 15.1], [-1.63, 7.43, 15.34], [2.45, 9.21, 15.63], [1.64, 10.99, 15.91], [0.82, 8.39, 16.38], [-3.27, 5.68, 16.95], [3.27, 9.35, 17.42], [-4.91, 4.86, 17.71], [-0.82, 6.64, 17.99], [0.0, 8.48, 18.23], [0.82, 10.31, 18.46], [0.0, 12.09, 18.75], [1.64, 7.6, 19.04], [-4.09, 5.0, 19.5], [-0.82, 8.56, 20.08], [-6.55, 5.95, 20.61], [2.44, 7.76, 20.78], [1.66, 9.51, 21.18], [-4.89, 5.09, 21.32], [0.83, 6.9, 21.67], [0.02, 8.71, 21.8], [-3.28, 4.18, 22.19], [-1.59, 7.9, 22.59], [-5.68, 5.13, 23.23], [0.83, 8.9, 23.75], [-0.01, 10.67, 23.81], [-3.14, 6.07, 24.3], [2.42, 8.04, 24.61], [-4.11, 3.59, 24.9], [-4.74, 5.44, 25.01], [-0.79, 7.03, 25.17], [1.24, 8.06, 26.26], [5.71, 5.82, 7.0], [0.83, 0.86, 7.99], [-2.58, 8.61, 8.5], [4.03, 4.19, 8.51], [4.83, 6.07, 8.68], [-4.21, 7.97, 8.98], [2.48, 3.48, 9.5], [-0.87, 11.49, 9.59], [-1.66, 8.95, 10.12], [4.08, 6.15, 10.62], [3.27, 3.6, 11.19], [2.45, 5.43, 11.39], [-3.26, 7.19, 11.71], [-2.44, 9.01, 12.0], [-1.62, 10.84, 12.21], [-4.92, 6.34, 12.43], [1.64, 1.84, 12.77], [3.27, 5.51, 13.26], [-3.27, 9.07, 13.83], [-4.09, 6.47, 14.3], [-4.91, 8.25, 14.58], [1.63, 3.76, 14.87], [2.45, 5.6, 15.1], [0.82, 1.16, 15.34], [-2.45, 9.21, 15.63], [4.09, 4.72, 15.91], [-4.09, 8.39, 16.38], [6.54, 5.68, 16.95], [-1.64, 9.35, 17.42], [4.91, 4.86, 17.71], [-5.72, 6.64, 17.99], [2.45, 2.21, 18.23], [3.27, 4.04, 18.46], [2.45, 5.82, 18.75], [-3.27, 7.6, 19.04], [5.72, 5.0, 19.5], [1.63, 2.29, 20.08], [3.27, 5.98, 20.64], [-2.45, 7.76, 20.75], [-3.25, 9.55, 21.17], [4.92, 5.11, 21.33], [-4.06, 6.91, 21.65], [2.49, 2.45, 21.79], [-0.82, 10.48, 22.17], [0.87, 1.63, 22.55], [4.21, 5.2, 23.3], [-4.02, 8.91, 23.7], [2.51, 4.41, 23.79], [6.64, 6.15, 24.39], [-2.38, 7.97, 24.41], [-1.6, 9.8, 24.83], [5.11, 5.38, 25.13], [-5.57, 7.08, 25.05], [-3.25, 7.97, 26.24], [0.81, 5.82, 7.0], [3.28, 7.13, 7.99], [-0.13, 2.35, 8.5], [-0.88, 4.19, 8.51], [-0.08, 6.07, 8.68], [-1.76, 1.7, 8.98], [-2.43, 3.48, 9.5], [1.58, 5.22, 9.59], [0.8, 2.68, 10.12], [-0.82, 6.15, 10.62], [-1.63, 3.6, 11.19], [-2.46, 5.43, 11.39], [-0.81, 0.92, 11.71], [0.01, 2.74, 12.0], [0.84, 4.57, 12.21], [4.9, 6.34, 12.43], [4.09, 8.11, 12.77], [-1.63, 5.51, 13.26], [-0.82, 2.8, 13.83], [5.72, 6.47, 14.3], [4.91, 8.25, 14.58], [-3.27, 3.76, 14.87], [-2.45, 5.6, 15.1], [3.27, 7.43, 15.34], [0.0, 2.94, 15.63], [-0.82, 4.72, 15.91], [-1.63, 2.12, 16.38], [1.63, 5.68, 16.95], [0.82, 3.08, 17.42], [-0.0, 4.86, 17.71], [4.09, 6.64, 17.99], [-2.45, 2.21, 18.23], [-1.63, 4.04, 18.46], [-2.45, 5.82, 18.75], [-0.82, 1.33, 19.04], [0.82, 5.0, 19.5], [4.09, 8.56, 20.08], [-1.65, 5.95, 20.61], [-0.0, 1.5, 20.75], [-0.82, 3.25, 21.21], [0.01, 5.09, 21.32], [5.74, 6.93, 21.67], [-2.47, 2.42, 21.84], [1.65, 4.23, 22.15], [3.3, 7.89, 22.83], [-0.75, 5.12, 23.25], [-1.62, 2.58, 23.89], [-2.43, 4.35, 23.84], [1.83, 6.1, 24.42], [0.16, 1.74, 24.4], [0.9, 3.59, 24.75], [0.16, 5.4, 25.0], [3.93, 7.3, 25.86], [-0.27, 1.73, 26.36], [0.35, 3.84, 38.99], [-1.48, 2.18, 39.08], [-1.49, 5.41, 38.14], [0.35, 7.17, 37.9], [-1.48, 3.07, 36.61], [0.35, 4.84, 36.59], [0.35, 7.95, 35.48], [-1.48, 6.19, 35.45], [0.36, 4.01, 34.15], [-1.48, 2.24, 34.08], [-1.48, 5.38, 33.01], [0.36, 7.14, 32.93], [-1.49, 3.05, 31.64], [0.35, 4.81, 31.6], [0.37, 7.96, 30.48], [-1.48, 6.2, 30.48], [0.33, 4.05, 29.19], [-1.52, 2.26, 29.04], [-1.45, 5.39, 27.99], [0.44, 7.09, 27.98], [4.03, 3.84, 38.99], [2.19, 2.18, 39.08], [2.19, 5.41, 38.14], [4.03, 7.17, 37.9], [2.19, 3.07, 36.61], [4.03, 4.84, 36.59], [4.03, 7.95, 35.48], [2.19, 6.19, 35.45], [4.03, 4.01, 34.15], [2.19, 2.24, 34.08], [2.19, 5.38, 33.01], [4.03, 7.14, 32.94], [2.19, 3.05, 31.64], [4.03, 4.8, 31.61], [4.03, 7.95, 30.5], [2.2, 6.2, 30.48], [4.01, 4.03, 29.19], [2.16, 2.26, 29.02], [2.17, 5.3, 28.01], [4.02, 6.97, 28.0], [-3.33, 3.84, 38.99], [2.19, 8.45, 39.08], [-5.17, 5.41, 38.14], [-3.32, 7.17, 37.9], [2.19, 9.34, 36.61], [-3.32, 4.84, 36.59], [-3.32, 7.95, 35.48], [-5.16, 6.19, 35.45], [-3.32, 4.01, 34.15], [2.19, 8.51, 34.08], [-5.16, 5.38, 33.01], [-3.32, 7.14, 32.94], [2.2, 9.32, 31.64], [-3.32, 4.82, 31.6], [-3.32, 7.97, 30.49], [-5.16, 6.2, 30.49], [-3.29, 4.08, 29.17], [2.24, 8.57, 29.03], [-5.17, 5.35, 28.0], [-3.33, 7.06, 28.04], [0.35, 10.11, 38.99], [-1.48, 8.45, 39.08], [5.87, 5.41, 38.14], [0.35, 0.9, 37.9], [-1.48, 9.34, 36.61], [0.35, 11.11, 36.59], [0.35, 1.69, 35.48], [5.87, 6.19, 35.45], [0.36, 10.28, 34.15], [-1.48, 8.51, 34.08], [5.87, 5.38, 33.01], [0.35, 0.87, 32.94], [-1.47, 9.32, 31.64], [0.36, 11.09, 31.6], [0.34, 1.69, 30.51], [5.86, 6.19, 30.48], [0.37, 10.32, 29.2], [-1.46, 8.55, 29.0], [5.86, 5.29, 28.01], [0.29, 0.75, 28.06]], "relaxed_positions_A": [[-4.1, 5.82, 7.0], [-1.62, 7.13, 7.99], [2.32, 8.61, 8.5], [1.57, 10.46, 8.51], [-4.98, 6.07, 8.68], [0.69, 7.97, 8.98], [0.03, 9.75, 9.5], [-3.33, 5.22, 9.59], [3.25, 8.95, 10.12], [-5.73, 6.15, 10.62], [0.82, 9.87, 11.19], [-0.0, 11.7, 11.39], [1.64, 7.19, 11.71], [2.47, 9.01, 12.0], [-4.07, 4.57, 12.21], [-0.01, 6.34, 12.43], [-0.81, 8.11, 12.77], [0.82, 11.78, 13.26], [1.63, 9.07, 13.83], [0.82, 6.47, 14.3], [0.0, 8.25, 14.58], [-0.82, 10.03, 14.87], [0.0, 11.87, 15.1], [-1.63, 7.43, 15.34], [2.45, 9.21, 15.63], [1.64, 10.99, 15.91], [0.82, 8.39, 16.38], [-3.27, 5.68, 16.95], [3.27, 9.35, 17.42], [-4.91, 4.86, 17.71], [-0.82, 6.64, 17.99], [0.0, 8.48, 18.23], [0.82, 10.31, 18.46], [0.0, 12.09, 18.75], [1.64, 7.6, 19.04], [-4.09, 5.0, 19.5], [-0.82, 8.56, 20.08], [-6.54, 5.95, 20.55], [2.45, 7.74, 20.88], [1.65, 9.5, 21.11], [-4.91, 5.08, 21.36], [0.82, 6.9, 21.63], [0.02, 8.69, 21.87], [-3.28, 4.18, 22.17], [-1.63, 7.9, 22.56], [-5.74, 5.12, 23.19], [0.84, 8.9, 23.7], [-0.05, 10.64, 23.87], [-3.16, 6.06, 24.26], [2.4, 8.02, 24.66], [-4.11, 3.58, 24.85], [-4.69, 5.44, 25.2], [-0.77, 6.99, 25.03], [1.15, 8.09, 26.22], [5.71, 5.82, 7.0], [0.83, 0.86, 7.99], [-2.58, 8.61, 8.5], [4.03, 4.19, 8.51], [4.83, 6.07, 8.68], [-4.21, 7.97, 8.98], [2.48, 3.48, 9.5], [-0.87, 11.49, 9.59], [-1.66, 8.95, 10.12], [4.08, 6.15, 10.62], [3.27, 3.6, 11.19], [2.45, 5.43, 11.39], [-3.26, 7.19, 11.71], [-2.44, 9.01, 12.0], [-1.62, 10.84, 12.21], [-4.92, 6.34, 12.43], [1.64, 1.84, 12.77], [3.27, 5.51, 13.26], [-3.27, 9.07, 13.83], [-4.09, 6.47, 14.3], [-4.91, 8.25, 14.58], [1.63, 3.76, 14.87], [2.45, 5.6, 15.1], [0.82, 1.16, 15.34], [-2.45, 9.21, 15.63], [4.09, 4.72, 15.91], [-4.09, 8.39, 16.38], [6.54, 5.68, 16.95], [-1.64, 9.35, 17.42], [4.91, 4.86, 17.71], [-5.72, 6.64, 17.99], [2.45, 2.21, 18.23], [3.27, 4.04, 18.46], [2.45, 5.82, 18.75], [-3.27, 7.6, 19.04], [5.72, 5.0, 19.5], [1.63, 2.29, 20.08], [3.28, 5.99, 20.58], [-2.44, 7.75, 20.81], [-3.27, 9.54, 21.09], [4.9, 5.09, 21.36], [-4.07, 6.9, 21.6], [2.49, 2.43, 21.84], [-0.81, 10.49, 22.15], [0.85, 1.64, 22.52], [4.16, 5.19, 23.25], [-4.01, 8.91, 23.63], [2.48, 4.38, 23.83], [6.59, 6.14, 24.38], [-2.39, 7.95, 24.43], [-1.61, 9.8, 24.79], [5.16, 5.36, 25.35], [-5.54, 7.06, 24.91], [-3.28, 7.98, 26.22], [0.81, 5.82, 7.0], [3.28, 7.13, 7.99], [-0.13, 2.35, 8.5], [-0.88, 4.19, 8.51], [-0.08, 6.07, 8.68], [-1.76, 1.7, 8.98], [-2.43, 3.48, 9.5], [1.58, 5.22, 9.59], [0.8, 2.68, 10.12], [-0.82, 6.15, 10.62], [-1.63, 3.6, 11.19], [-2.46, 5.43, 11.39], [-0.81, 0.92, 11.71], [0.01, 2.74, 12.0], [0.84, 4.57, 12.21], [4.9, 6.34, 12.43], [4.09, 8.11, 12.77], [-1.63, 5.51, 13.26], [-0.82, 2.8, 13.83], [5.72, 6.47, 14.3], [4.91, 8.25, 14.58], [-3.27, 3.76, 14.87], [-2.45, 5.6, 15.1], [3.27, 7.43, 15.34], [0.0, 2.94, 15.63], [-0.82, 4.72, 15.91], [-1.63, 2.12, 16.38], [1.63, 5.68, 16.95], [0.82, 3.08, 17.42], [0.0, 4.86, 17.71], [4.09, 6.64, 17.99], [-2.45, 2.21, 18.23], [-1.63, 4.04, 18.46], [-2.45, 5.82, 18.75], [-0.82, 1.33, 19.04], [0.82, 5.0, 19.5], [4.09, 8.56, 20.08], [-1.63, 5.95, 20.55], [-0.0, 1.48, 20.8], [-0.83, 3.25, 21.13], [-0.01, 5.08, 21.35], [5.73, 6.92, 21.62], [-2.46, 2.4, 21.94], [1.67, 4.24, 22.11], [3.25, 7.89, 22.81], [-0.78, 5.08, 23.21], [-1.62, 2.55, 23.8], [-2.48, 4.32, 23.89], [1.81, 6.09, 24.39], [0.16, 1.71, 24.4], [0.89, 3.58, 24.67], [0.19, 5.35, 25.16], [3.94, 7.31, 25.83], [-0.14, 1.75, 26.36], [0.38, 3.84, 39.03], [-1.46, 2.18, 39.12], [-1.46, 5.41, 38.18], [0.38, 7.17, 37.95], [-1.46, 3.07, 36.65], [0.38, 4.84, 36.63], [0.38, 7.96, 35.53], [-1.46, 6.19, 35.49], [0.38, 4.02, 34.2], [-1.46, 2.24, 34.13], [-1.46, 5.38, 33.05], [0.38, 7.16, 32.96], [-1.47, 3.04, 31.67], [0.38, 4.81, 31.63], [0.38, 7.96, 30.5], [-1.46, 6.18, 30.48], [0.35, 4.07, 29.2], [-1.49, 2.23, 29.05], [-1.43, 5.39, 27.95], [0.45, 7.07, 28.0], [4.05, 3.84, 39.03], [2.22, 2.18, 39.12], [2.22, 5.41, 38.18], [4.06, 7.17, 37.95], [2.22, 3.07, 36.65], [4.06, 4.84, 36.63], [4.06, 7.96, 35.53], [2.22, 6.19, 35.49], [4.06, 4.02, 34.2], [2.22, 2.24, 34.13], [2.22, 5.38, 33.05], [4.06, 7.16, 32.97], [2.22, 3.04, 31.66], [4.06, 4.81, 31.64], [4.06, 7.95, 30.53], [2.22, 6.17, 30.48], [4.04, 4.06, 29.22], [2.19, 2.24, 29.03], [2.21, 5.3, 27.98], [4.06, 6.97, 28.02], [-3.3, 3.84, 39.03], [2.22, 8.45, 39.12], [-5.14, 5.41, 38.18], [-3.3, 7.17, 37.95], [2.22, 9.34, 36.65], [-3.3, 4.84, 36.63], [-3.3, 7.96, 35.53], [-5.14, 6.19, 35.49], [-3.3, 4.02, 34.2], [2.22, 8.51, 34.13], [-5.14, 5.38, 33.05], [-3.3, 7.16, 32.96], [2.22, 9.31, 31.67], [-3.3, 4.82, 31.62], [-3.3, 7.96, 30.51], [-5.14, 6.18, 30.49], [-3.27, 4.08, 29.19], [2.26, 8.53, 29.04], [-5.15, 5.35, 27.98], [-3.31, 7.04, 28.04], [0.38, 10.11, 39.03], [-1.46, 8.45, 39.12], [5.89, 5.41, 38.18], [0.38, 0.9, 37.95], [-1.46, 9.34, 36.65], [0.38, 11.11, 36.63], [0.38, 1.69, 35.53], [5.9, 6.19, 35.49], [0.38, 10.29, 34.2], [-1.46, 8.51, 34.13], [5.9, 5.38, 33.05], [0.38, 0.89, 32.97], [-1.46, 9.31, 31.66], [0.38, 11.08, 31.63], [0.37, 1.69, 30.53], [5.89, 6.18, 30.49], [0.4, 10.33, 29.22], [-1.45, 8.52, 29.0], [5.89, 5.29, 28.01], [0.33, 0.74, 28.07]], "largest_force_eV_per_A": 0.051}, "run_times": ["structure search with the learned potential PET-MAD and D3 (242 atoms): 594 s on 16 vCPUs (AMD EPYC).", "r²SCAN+rVV10 potentials and edges of a bulk crystal in our DFT code (9 atoms): 6 s on 16 vCPUs (AMD EPYC).", "HSE06 band edges of a bulk crystal in our DFT code (9 atoms): 6 s on 16 vCPUs (AMD EPYC).", "r²SCAN+rVV10 relaxation of a slab in our DFT code, 3 runs (80 to 242 atoms): 89 to 768 s each on 16 vCPUs (AMD EPYC).", "r²SCAN+rVV10 single point of a slab in our DFT code (242 atoms): 261 s on 60 vCPUs (Intel Xeon).", "r²SCAN+rVV10 single point of a slab in our DFT code, 2 runs (80 to 162 atoms): 67 to 206 s each on 16 vCPUs (AMD EPYC)."]}